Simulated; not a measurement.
{"property": "migration barrier, by several methods", "host": "Si", "host_structure": "diamond-cubic", "defect": "interstitial Pt", "charge": 0, "unpaired_electrons": 0, "definition": "The highest point of the lowest path that was found on which the guest can travel without end in at least one direction, counted from the defect's lowest form (a form is a relaxed local minimum), at a fixed charge and spin. As for diffusion in equilibrium, the path needn't pass through that form, though a guest that starts there has to get out of it first. The guest may take a host atom's site while that atom stays beside it (within 3.3 Å for the lowest form, unless the path has a lower one, and about 4.7 Å on the way, or 0.3 Å more in the larger cell). It leaves out the energy to form the defect, and any trapping at others. That path is r²SCAN's, for travel in all three dimensions. A rough first look in r²SCAN tried the charges +2, +1 and 0, and set aside +2, for which it had no lowest form that held its carriers. This one was taken as the lowest of the rest over part of the gap. It needn't be the stable one at a given Fermi level.", "in_every_method": "The structures are r²SCAN's, in fixed supercells on the host's r²SCAN lattice, and the other methods' values are at those. A method shares the doubts of those that it builds on. There is no zero-point, thermal or spin–orbit term, and the two functionals have no added dispersion term. The values are for supercells with no spin polarisation, and a state with opposite moments on two parts of the defect can be lower.", "check_against_measurements": "The measured barriers were of guests and vacancies, mostly in silicon, all under 2.1 eV, and none of a halogen. RPA+ and CCSD(T) came no nearer than r²SCAN. The search can miss a lower form or path, which no later method would mend, and a measured barrier can include trapping or be along a harder direction.", "methods": [{"method": "r²SCAN", "program": "dft", "how": "Plane-wave PAW DFT, on the host's r²SCAN lattice, with the supercell fixed and all atoms free. Forms were relaxed from many starts and joined by climbing-image elastic bands, in r²SCAN at 420 eV, in 64 sites with 2×2×2 k-points. The search then went on from its low forms and hops in 216 sites with one mean-value k-point. In all it took 37 relaxations and 12 bands in r²SCAN. r²SCAN's barrier is from single points on the deciding structures, at 520 eV with 2×2×2 k-points. Those runs were made earlier, and aren't among the times below.", "known_error": "It missed 20 measured barriers in covalent semiconductors by 0.11 eV on average (at worst 0.75 too low).", "barrier_eV": 0.27}, {"method": "HSE06", "program": "dft", "how": "r²SCAN's value, plus the change from r²SCAN to HSE06 in self-consistent single points, in 64 sites at 520 eV with 2×2×2 k-points.", "known_error": "It missed 20 measured barriers in covalent semiconductors by 0.14 eV on average (at worst 0.76 too low).", "barrier_eV": 0.28}, {"method": "RPA+ on r²SCAN's orbitals", "program": "dft", "how": "r²SCAN's value, plus the change from r²SCAN to exact exchange with random-phase correlation and a local short-range correction, evaluated once on r²SCAN's orbitals. That is for the whole cell of 64 sites at 500 eV, without the cores' correlation, at the one k-point (½, ½, 0).", "known_error": "It missed 19 measured barriers in covalent semiconductors by 0.11 eV on average (at worst 0.78 too low). Another k-point moved its change by up to 0.24 eV in a test with a small gap, and by 0.03 or less in four others.", "barrier_eV": 0.29, "each_run_with_its_scf": ["6.6 minutes on 32 vCPUs, with 14 GiB", "6.0 minutes on 32 vCPUs, with 14 GiB"]}, {"method": "RPA+ on HSE06's orbitals", "program": "dft", "how": "HSE06's value, plus the change from HSE06 to exact exchange with random-phase correlation and a local short-range correction, evaluated once on HSE06's orbitals. That is for the whole cell of 64 sites at 500 eV, without the cores' correlation, at the one k-point (½, ½, 0).", "known_error": "It missed 20 measured barriers in covalent semiconductors by 0.11 eV on average (at worst 0.77 too low). Other k-points moved its change by up to 0.05 eV in five hops in Si and Ge.", "barrier_eV": 0.28, "each_run_with_its_scf": ["7.1 minutes on 32 vCPUs, with 18 GiB", "6.4 minutes on 32 vCPUs, with 18 GiB"]}, {"method": "CCSD(T) embedded in RPA+", "program": "dft", "how": "The value in RPA+ on HSE06's orbitals, plus the change when coupled cluster with singles, doubles and perturbative triples replaces it for 62 electrons on and around 1 Pt and 7 Si, in the same cell and at the same k-point. It keeps about 8 to 11 virtual natural orbitals for each occupied one, with an MP2 correction for more. The rest of the crystal stays in RPA+.", "known_error": "It missed 20 measured barriers in covalent semiconductors by 0.11 eV on average (at worst 0.73 too low). A larger region or more virtual orbitals moved it by up to 0.03 eV in five simple closed-shell hops.", "barrier_eV": 0.22, "each_run_with_its_scf_and_rpa": ["32.8 minutes on 32 vCPUs, with 39 GiB", "31.0 minutes on 32 vCPUs, with 39 GiB"]}], "warnings_in_those_runs": {"correlation_precision": "With these settings, the correlated method runs partly below double precision."}, "structures": {"about": "r²SCAN's places in the smaller cell, in Å, of the atoms near the change, at the minimum and then at the saddle, where like atoms are paired by nearness. The saddle needn't lie beside the minimum, so the arrows needn't show a single hop, and an atom's periodic image may be nearer to the guest than the place that is shown. A star marks CCSD(T)'s region.", "unit_cell_ang": [[5.444, 0.0, 0.0], [0.0, 5.444, 0.0], [0.0, 0.0, 5.444]], "supercell_ang": [[0.0, -10.888, 0.0], [-10.888, 0.0, 0.0], [0.0, 0.0, -10.888]], "atoms": ["Pt* 0.00 0.00 0.00 → 0.58 -0.74 0.44", "Si* -0.74 -2.16 -0.74 → -0.84 -2.16 -0.82", "Si* -0.74 0.74 2.16 → -0.70 0.72 2.06", "Si* 2.16 0.74 -0.74 → 2.10 0.77 -0.74", "Si* 0.70 2.19 0.71 → 0.69 2.09 0.67", "Si* 0.71 -0.70 -2.18 → 0.64 -0.68 -2.09", "Si* -2.19 -0.71 0.70 → -2.07 -0.70 0.64", "Si* 1.99 -1.99 1.99 → 2.04 -2.03 2.06", "Si 0.66 -3.42 0.66 → 0.63 -3.39 0.64", "Si 3.42 -0.66 0.66 → 3.41 -0.64 0.67", "Si 0.66 -0.66 3.42 → 0.67 -0.65 3.44"]}, "run_times": ["r²SCAN single point, in the DFT code, 2 runs (65 atoms): 13 to 18 s each on 16 vCPUs (AMD EPYC).", "HSE06 single point, in the DFT code, 2 runs (65 atoms): 79 to 130 s each on 16 vCPUs (AMD EPYC).", "RPA+ single point on r²SCAN's orbitals, in the DFT code, 2 runs (65 atoms): 365 to 399 s each on 32 vCPUs (AMD EPYC).", "RPA+ single point on HSE06's orbitals, in the DFT code, 2 runs (65 atoms): 384 to 429 s each on 32 vCPUs (AMD EPYC).", "CCSD(T) within RPA+ single point on HSE06's orbitals, in the DFT code, 2 runs (65 atoms): 1,864 to 1,971 s each on 32 vCPUs (AMD EPYC)."]}